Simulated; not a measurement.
{"series": "Thermal ALD from Co(iPr-dad)2 and Si3H8", "what_changes": "the film or its face", "about": "These values are gathered from the members' own records, and the series may have further members that aren't given here. A pair of members is compared in the methods that have both. The methods disagree on it if two put it in opposite orders, each by more than any stated margin, and it's otherwise too close to tell if one is within that margin. Signs are counted likewise. A percentage is null where the mean size is within the margin. Agreement between methods doesn't show that they're right.", "quantities": [{"quantity": "the lowest temperature at which one dose of the precursor by itself leaves a C atom a nm² in broken ligands, in K", "methods_and_checks": ["Our own mean-field simulations of thermal ALD on one face of the film, every 25 °C from 50 to 650 °C, with rate constants from plane-wave DFT: rev-vdW-DF2's structures and vibrations, and each functional's single points. Doses are 10 Pa of the precursor for 2 s and 100 Pa of each co-reactant for 10 s. optB88-vdW is close kin to rev-vdW-DF2, and RPBE has no dispersion, which can give a molecule a false barrier to landing. The model has only the film's own surface and buries free carbon only where a quantity says so, so it can miss the decomposition that ends a real window. It assumes that by-products never return, so that an uphill cycle can run, that a dose of Si or B limits itself, and that just one layer of a compound film can react in a cycle, and mixes freely. It also assumes that H and a co-reactant's own species don't crowd the precursor's, though in DFT's layers they do. Many windows rest on that, so a note gives rev-vdW-DF2's value with shared crowding where it differs. Each cycle has its own list of steps, whose choice can change a carbon-bearing precursor's growth hundreds of times, and decide whether there is any. A full layer can jam, since a step's products need their whole size in it, which can give a false lack of growth. Growth can be very sensitive to those sizes: making one residue 7% smaller cut one cycle's a hundredfold, and giving fragments that differ only in H their own sizes, in place of one, moved some onsets by over 200 K, in several functionals alike. Growth counts as the film's where it's near its composition, the precursor doesn't go on depositing with its residues, and no one foreign solid stays favoured, with over one atom a nm² of its foreign elements on the face, through all the doses (in unlimited growth, the precursor's) of the last cycle, or of most of the last ones where they swing. One usually is after some dose, so a real film may be impure. Growth doesn't count as self-limited where a longer dose of the precursor, or of a co-reactant with Al or Zn, was found to raise the deposit steeply, to several layers. All four functionals put every checked deposition from a halide, a carbonyl or RuO4 too far uphill, by about half of its enthalpy's mean size, so a lack of growth, or etching, may be false even where they agree. This model missed our pass mark against published processes (70% of each outcome right, and temperatures within 50 K, better than guessing their median and 75% in order). So did an earlier version, whose cases guided its changes. It ran at its own doses, on flat faces, and is fitted to no case, but wasn't built blind to any. Growth counted, self-limited or not, at any temperature that the paper tried, unless one foreign solid stayed favoured. The figures are rev-vdW-DF2's. Its new cases are too few for a pass. Of 6 processes that grew the metal, it grew it in 3, but all of those are just old cases with one more dose. In 6 that grew an oxide or a nitride, it grew no metal, but nothing else either. For 7 precursors, its temperatures of decomposition were a mean 219 K from the published ones (42% of the absolute temperature; +162 K with its sign), or 120 K (23%; +40 K) if their carbon can become graphite, against 85 K for guessing their median. Many of the published ones are only upper bounds, and one is disputed. On the old cases, which are no test of the changes, it grew the metal in 19 of the 24 that did (RPBE in 4, and rev-vdW-DF2 in 2 if every adsorbate crowds every other), and wrongly in 3 of the 11 that didn't. It was off by 78 K (16%; +58 K) in 18 lowest reported temperatures of growth, against 47 K for guessing, and by 267 K (50%; +255 K) in 8 of decomposition, or 126 K (24%; +37 K) with graphite, against 86 K. Temperatures outside 50 to 650 °C count as those ends, and without graphite 9 of the 15 precursors didn't decompose below 650 °C. Most of the processes that grew the metal burn the ligands of Ru, Rh or Ir, and none confirms the model's growth from a chloride, or of a silicide or an aluminide. The model also missed our pass mark on published processes for Co, Cu, Ni, Pt, W and four nitrides, with no silicide or aluminide among them. They were listed beforehand, but the model was then changed after runs on closely related cycles, and a few weren't calculated. In rev-vdW-DF2 it grew the metal in 13 of 15 that did (7 if every adsorbate crowds every other, and 4 in RPBE), though two of those were only a Cu precursor's own decomposition. The count stayed at 13 until more of nitrogen's steps were added, which made it 14, but that came after these results had been seen, so the gain is no test. It grew the metal in just 2 of 12 more that had been set aside as poorer tests. It grew a conducting nitride in 2 of 10 that did, and only from 450 °C. Of 28 that gave an oxide, another nitride or nothing, it wrongly grew the conductor in 11 (4 with that crowding), and nothing in 14. With O₂ or O₃ as the only co-reactant, all 12 processes of Co, Cu, Ni and W really gave oxides, but it gave the metal in 7. It was off by a mean 122 K (23% of the absolute temperature; +89 K with its sign) in 11 lowest reported temperatures of growth, most of all on the nitrides, against 79 K for guessing their median. In 11 temperatures of decomposition, many only bounds and none on Cu or Ni, it was off by 264 K (51%; +264 K), or 135 K (26%; +84 K) with graphite, against 66 K. Those figures count as 650 °C the 2 that didn't grow below that, and the 7 that didn't decompose (1 with graphite)."], "members": [{"member": "CoSi(100)", "note": "None up to 923 K in RPBE. Perhaps lower in rev-vdW-DF2, r²SCAN+rVV10 and optB88-vdW. At 525 to 550 °C in optB88-vdW the deposit rises in step with the precursor's dose, though the precursor alone deposits almost nothing. That run has only the shared steps, and may crowd the precursor's own O, N or Si differently, so either result may be false. The precursor's carbon has no sink in the model's main runs, so any that stays shuts the face, and limits the growth by assumption. A lack of deposition by the precursor alone, or a window's upper end, is therefore no sign that it's stable. In the other limit, if its carbon can also become graphite with no barrier, which may be too easy, the precursor alone first goes on depositing at 275 °C in rev-vdW-DF2. Only bare C atoms and chains become graphite, so any other fragments can jam the face, and delay that by over 100 K.", "rev-vdW-DF2": 323.0, "r²SCAN+rVV10": 323.0, "optB88-vdW": 323.0}, {"member": "CoSi₂(110)", "note": "None up to 923 K in RPBE. Perhaps lower in rev-vdW-DF2, r²SCAN+rVV10 and optB88-vdW. The precursor's carbon has no sink in the model's main runs, so any that stays shuts the face, and limits the growth by assumption. A lack of deposition by the precursor alone, or a window's upper end, is therefore no sign that it's stable. In the other limit, if its carbon can also become graphite with no barrier, which may be too easy, the precursor alone first goes on depositing at 500 °C in rev-vdW-DF2. Only bare C atoms and chains become graphite, so any other fragments can jam the face, and delay that by over 100 K.", "rev-vdW-DF2": 323.0, "r²SCAN+rVV10": 323.0, "optB88-vdW": 323.0}, {"member": "CoSi₂(111)", "note": "None up to 923 K in RPBE. Perhaps lower in rev-vdW-DF2, r²SCAN+rVV10 and optB88-vdW. Any metal from the precursor by itself grows at this compound face's rates, though it would soon cover the face, so such growth may be false. The precursor's carbon has no sink in the model's main runs, so any that stays shuts the face, and limits the growth by assumption. A lack of deposition by the precursor alone, or a window's upper end, is therefore no sign that it's stable. In the other limit, if its carbon can also become graphite with no barrier, which may be too easy, the precursor alone still stops up to 650 °C in rev-vdW-DF2. Other residues, or fragments that don't reach bare C, can still shut the face, so that is no sign of stability either.", "rev-vdW-DF2": 323.0, "r²SCAN+rVV10": 323.0, "optB88-vdW": 323.0}], "agreement": {"margin": 25.0, "all methods": {"on_each_member's_sign": {"agree": 3, "disagree": 0}, "on_each_pair's_order": {"agree": 0, "disagree": 0, "too_close_to_tell": 3}}, "r²SCAN+rVV10 against rev-vdW-DF2": {"on_each_member's_sign": {"agree": 3, "disagree": 0}, "on_each_pair's_order": {"agree": 0, "disagree": 0, "too_close_to_tell": 3}, "mean_difference": 0.0, "mean_absolute_difference_as_percent_of_the_mean_size": 0.0, "mean_absolute_difference_in_changes_between_members_as_percent_of_their_mean_size": null}, "optB88-vdW against rev-vdW-DF2": {"on_each_member's_sign": {"agree": 3, "disagree": 0}, "on_each_pair's_order": {"agree": 0, "disagree": 0, "too_close_to_tell": 3}, "mean_difference": 0.0, "mean_absolute_difference_as_percent_of_the_mean_size": 0.0, "mean_absolute_difference_in_changes_between_members_as_percent_of_their_mean_size": null}}}, {"quantity": "the lowest temperature at which the precursor by itself goes on depositing if its carbon can also become graphite with no barrier, in K", "methods_and_checks": ["Our own mean-field simulations of thermal ALD on one face of the film, every 25 °C from 50 to 650 °C, with rate constants from plane-wave DFT: rev-vdW-DF2's structures and vibrations, and each functional's single points. Doses are 10 Pa of the precursor for 2 s and 100 Pa of each co-reactant for 10 s. optB88-vdW is close kin to rev-vdW-DF2, and RPBE has no dispersion, which can give a molecule a false barrier to landing. The model has only the film's own surface and buries free carbon only where a quantity says so, so it can miss the decomposition that ends a real window. It assumes that by-products never return, so that an uphill cycle can run, that a dose of Si or B limits itself, and that just one layer of a compound film can react in a cycle, and mixes freely. It also assumes that H and a co-reactant's own species don't crowd the precursor's, though in DFT's layers they do. Many windows rest on that, so a note gives rev-vdW-DF2's value with shared crowding where it differs. Each cycle has its own list of steps, whose choice can change a carbon-bearing precursor's growth hundreds of times, and decide whether there is any. A full layer can jam, since a step's products need their whole size in it, which can give a false lack of growth. Growth can be very sensitive to those sizes: making one residue 7% smaller cut one cycle's a hundredfold, and giving fragments that differ only in H their own sizes, in place of one, moved some onsets by over 200 K, in several functionals alike. Growth counts as the film's where it's near its composition, the precursor doesn't go on depositing with its residues, and no one foreign solid stays favoured, with over one atom a nm² of its foreign elements on the face, through all the doses (in unlimited growth, the precursor's) of the last cycle, or of most of the last ones where they swing. One usually is after some dose, so a real film may be impure. Growth doesn't count as self-limited where a longer dose of the precursor, or of a co-reactant with Al or Zn, was found to raise the deposit steeply, to several layers. All four functionals put every checked deposition from a halide, a carbonyl or RuO4 too far uphill, by about half of its enthalpy's mean size, so a lack of growth, or etching, may be false even where they agree. This model missed our pass mark against published processes (70% of each outcome right, and temperatures within 50 K, better than guessing their median and 75% in order). So did an earlier version, whose cases guided its changes. It ran at its own doses, on flat faces, and is fitted to no case, but wasn't built blind to any. Growth counted, self-limited or not, at any temperature that the paper tried, unless one foreign solid stayed favoured. The figures are rev-vdW-DF2's. Its new cases are too few for a pass. Of 6 processes that grew the metal, it grew it in 3, but all of those are just old cases with one more dose. In 6 that grew an oxide or a nitride, it grew no metal, but nothing else either. For 7 precursors, its temperatures of decomposition were a mean 219 K from the published ones (42% of the absolute temperature; +162 K with its sign), or 120 K (23%; +40 K) if their carbon can become graphite, against 85 K for guessing their median. Many of the published ones are only upper bounds, and one is disputed. On the old cases, which are no test of the changes, it grew the metal in 19 of the 24 that did (RPBE in 4, and rev-vdW-DF2 in 2 if every adsorbate crowds every other), and wrongly in 3 of the 11 that didn't. It was off by 78 K (16%; +58 K) in 18 lowest reported temperatures of growth, against 47 K for guessing, and by 267 K (50%; +255 K) in 8 of decomposition, or 126 K (24%; +37 K) with graphite, against 86 K. Temperatures outside 50 to 650 °C count as those ends, and without graphite 9 of the 15 precursors didn't decompose below 650 °C. Most of the processes that grew the metal burn the ligands of Ru, Rh or Ir, and none confirms the model's growth from a chloride, or of a silicide or an aluminide. The model also missed our pass mark on published processes for Co, Cu, Ni, Pt, W and four nitrides, with no silicide or aluminide among them. They were listed beforehand, but the model was then changed after runs on closely related cycles, and a few weren't calculated. In rev-vdW-DF2 it grew the metal in 13 of 15 that did (7 if every adsorbate crowds every other, and 4 in RPBE), though two of those were only a Cu precursor's own decomposition. The count stayed at 13 until more of nitrogen's steps were added, which made it 14, but that came after these results had been seen, so the gain is no test. It grew the metal in just 2 of 12 more that had been set aside as poorer tests. It grew a conducting nitride in 2 of 10 that did, and only from 450 °C. Of 28 that gave an oxide, another nitride or nothing, it wrongly grew the conductor in 11 (4 with that crowding), and nothing in 14. With O₂ or O₃ as the only co-reactant, all 12 processes of Co, Cu, Ni and W really gave oxides, but it gave the metal in 7. It was off by a mean 122 K (23% of the absolute temperature; +89 K with its sign) in 11 lowest reported temperatures of growth, most of all on the nitrides, against 79 K for guessing their median. In 11 temperatures of decomposition, many only bounds and none on Cu or Ni, it was off by 264 K (51%; +264 K), or 135 K (26%; +84 K) with graphite, against 66 K. Those figures count as 650 °C the 2 that didn't grow below that, and the 7 that didn't decompose (1 with graphite)."], "members": [{"member": "CoSi(100)", "note": "No temperature can be given in RPBE. At 525 to 550 °C in optB88-vdW the deposit rises in step with the precursor's dose, though the precursor alone deposits almost nothing. That run has only the shared steps, and may crowd the precursor's own O, N or Si differently, so either result may be false. The precursor's carbon has no sink in the model's main runs, so any that stays shuts the face, and limits the growth by assumption. A lack of deposition by the precursor alone, or a window's upper end, is therefore no sign that it's stable. In the other limit, if its carbon can also become graphite with no barrier, which may be too easy, the precursor alone first goes on depositing at 275 °C in rev-vdW-DF2. Only bare C atoms and chains become graphite, so any other fragments can jam the face, and delay that by over 100 K.", "rev-vdW-DF2": 548.0, "r²SCAN+rVV10": 573.0, "optB88-vdW": 573.0}, {"member": "CoSi₂(110)", "note": "No temperature can be given in RPBE. With shared crowding, none. The precursor's carbon has no sink in the model's main runs, so any that stays shuts the face, and limits the growth by assumption. A lack of deposition by the precursor alone, or a window's upper end, is therefore no sign that it's stable. In the other limit, if its carbon can also become graphite with no barrier, which may be too easy, the precursor alone first goes on depositing at 500 °C in rev-vdW-DF2. Only bare C atoms and chains become graphite, so any other fragments can jam the face, and delay that by over 100 K.", "rev-vdW-DF2": 773.0, "r²SCAN+rVV10": 848.0, "optB88-vdW": 773.0}, {"member": "CoSi₂(111)", "note": "No temperature can be given in rev-vdW-DF2, r²SCAN+rVV10 and RPBE. Any metal from the precursor by itself grows at this compound face's rates, though it would soon cover the face, so such growth may be false. The precursor's carbon has no sink in the model's main runs, so any that stays shuts the face, and limits the growth by assumption. A lack of deposition by the precursor alone, or a window's upper end, is therefore no sign that it's stable. In the other limit, if its carbon can also become graphite with no barrier, which may be too easy, the precursor alone still stops up to 650 °C in rev-vdW-DF2. Other residues, or fragments that don't reach bare C, can still shut the face, so that is no sign of stability either.", "optB88-vdW": 873.0}], "agreement": {"margin": 25.0, "all methods": {"on_each_member's_sign": {"agree": 2, "disagree": 0}, "on_each_pair's_order": {"agree": 1, "disagree": 0}}, "rev-vdW-DF2 against optB88-vdW": {"on_each_member's_sign": {"agree": 2, "disagree": 0}, "on_each_pair's_order": {"agree": 1, "disagree": 0}, "mean_difference": -12.5, "mean_absolute_difference_as_percent_of_the_mean_size": 1.9, "mean_absolute_difference_in_changes_between_members_as_percent_of_their_mean_size": 12.5}, "r²SCAN+rVV10 against optB88-vdW": {"on_each_member's_sign": {"agree": 2, "disagree": 0}, "on_each_pair's_order": {"agree": 1, "disagree": 0}, "mean_difference": 37.5, "mean_absolute_difference_as_percent_of_the_mean_size": 5.6, "mean_absolute_difference_in_changes_between_members_as_percent_of_their_mean_size": 37.5}}}, {"quantity": "the width of the film's window of self-limited growth up to 400 °C, in K (25 for each temperature in it)", "methods_and_checks": ["Our own mean-field simulations of thermal ALD on one face of the film, every 25 °C from 50 to 650 °C, with rate constants from plane-wave DFT: rev-vdW-DF2's structures and vibrations, and each functional's single points. Doses are 10 Pa of the precursor for 2 s and 100 Pa of each co-reactant for 10 s. optB88-vdW is close kin to rev-vdW-DF2, and RPBE has no dispersion, which can give a molecule a false barrier to landing. The model has only the film's own surface and buries free carbon only where a quantity says so, so it can miss the decomposition that ends a real window. It assumes that by-products never return, so that an uphill cycle can run, that a dose of Si or B limits itself, and that just one layer of a compound film can react in a cycle, and mixes freely. It also assumes that H and a co-reactant's own species don't crowd the precursor's, though in DFT's layers they do. Many windows rest on that, so a note gives rev-vdW-DF2's value with shared crowding where it differs. Each cycle has its own list of steps, whose choice can change a carbon-bearing precursor's growth hundreds of times, and decide whether there is any. A full layer can jam, since a step's products need their whole size in it, which can give a false lack of growth. Growth can be very sensitive to those sizes: making one residue 7% smaller cut one cycle's a hundredfold, and giving fragments that differ only in H their own sizes, in place of one, moved some onsets by over 200 K, in several functionals alike. Growth counts as the film's where it's near its composition, the precursor doesn't go on depositing with its residues, and no one foreign solid stays favoured, with over one atom a nm² of its foreign elements on the face, through all the doses (in unlimited growth, the precursor's) of the last cycle, or of most of the last ones where they swing. One usually is after some dose, so a real film may be impure. Growth doesn't count as self-limited where a longer dose of the precursor, or of a co-reactant with Al or Zn, was found to raise the deposit steeply, to several layers. All four functionals put every checked deposition from a halide, a carbonyl or RuO4 too far uphill, by about half of its enthalpy's mean size, so a lack of growth, or etching, may be false even where they agree. This model missed our pass mark against published processes (70% of each outcome right, and temperatures within 50 K, better than guessing their median and 75% in order). So did an earlier version, whose cases guided its changes. It ran at its own doses, on flat faces, and is fitted to no case, but wasn't built blind to any. Growth counted, self-limited or not, at any temperature that the paper tried, unless one foreign solid stayed favoured. The figures are rev-vdW-DF2's. Its new cases are too few for a pass. Of 6 processes that grew the metal, it grew it in 3, but all of those are just old cases with one more dose. In 6 that grew an oxide or a nitride, it grew no metal, but nothing else either. For 7 precursors, its temperatures of decomposition were a mean 219 K from the published ones (42% of the absolute temperature; +162 K with its sign), or 120 K (23%; +40 K) if their carbon can become graphite, against 85 K for guessing their median. Many of the published ones are only upper bounds, and one is disputed. On the old cases, which are no test of the changes, it grew the metal in 19 of the 24 that did (RPBE in 4, and rev-vdW-DF2 in 2 if every adsorbate crowds every other), and wrongly in 3 of the 11 that didn't. It was off by 78 K (16%; +58 K) in 18 lowest reported temperatures of growth, against 47 K for guessing, and by 267 K (50%; +255 K) in 8 of decomposition, or 126 K (24%; +37 K) with graphite, against 86 K. Temperatures outside 50 to 650 °C count as those ends, and without graphite 9 of the 15 precursors didn't decompose below 650 °C. Most of the processes that grew the metal burn the ligands of Ru, Rh or Ir, and none confirms the model's growth from a chloride, or of a silicide or an aluminide. The model also missed our pass mark on published processes for Co, Cu, Ni, Pt, W and four nitrides, with no silicide or aluminide among them. They were listed beforehand, but the model was then changed after runs on closely related cycles, and a few weren't calculated. In rev-vdW-DF2 it grew the metal in 13 of 15 that did (7 if every adsorbate crowds every other, and 4 in RPBE), though two of those were only a Cu precursor's own decomposition. The count stayed at 13 until more of nitrogen's steps were added, which made it 14, but that came after these results had been seen, so the gain is no test. It grew the metal in just 2 of 12 more that had been set aside as poorer tests. It grew a conducting nitride in 2 of 10 that did, and only from 450 °C. Of 28 that gave an oxide, another nitride or nothing, it wrongly grew the conductor in 11 (4 with that crowding), and nothing in 14. With O₂ or O₃ as the only co-reactant, all 12 processes of Co, Cu, Ni and W really gave oxides, but it gave the metal in 7. It was off by a mean 122 K (23% of the absolute temperature; +89 K with its sign) in 11 lowest reported temperatures of growth, most of all on the nitrides, against 79 K for guessing their median. In 11 temperatures of decomposition, many only bounds and none on Cu or Ni, it was off by 264 K (51%; +264 K), or 135 K (26%; +84 K) with graphite, against 66 K. Those figures count as 650 °C the 2 that didn't grow below that, and the 7 that didn't decompose (1 with graphite)."], "members": [{"member": "CoSi(100)", "note": "At 525 to 550 °C in optB88-vdW the deposit rises in step with the precursor's dose, though the precursor alone deposits almost nothing. That run has only the shared steps, and may crowd the precursor's own O, N or Si differently, so either result may be false. The precursor's carbon has no sink in the model's main runs, so any that stays shuts the face, and limits the growth by assumption. A lack of deposition by the precursor alone, or a window's upper end, is therefore no sign that it's stable. In the other limit, if its carbon can also become graphite with no barrier, which may be too easy, the precursor alone first goes on depositing at 275 °C in rev-vdW-DF2. Only bare C atoms and chains become graphite, so any other fragments can jam the face, and delay that by over 100 K. Growth counts as self-limited at 575 to 600 °C in optB88-vdW, but may not be saturated, since at up to 100 K less the deposit rises steeply with a longer dose.", "rev-vdW-DF2": 0.0, "r²SCAN+rVV10": 0.0, "optB88-vdW": 0.0, "RPBE": 0.0}, {"member": "CoSi₂(110)", "note": "The precursor's carbon has no sink in the model's main runs, so any that stays shuts the face, and limits the growth by assumption. A lack of deposition by the precursor alone, or a window's upper end, is therefore no sign that it's stable. In the other limit, if its carbon can also become graphite with no barrier, which may be too easy, the precursor alone first goes on depositing at 500 °C in rev-vdW-DF2. Only bare C atoms and chains become graphite, so any other fragments can jam the face, and delay that by over 100 K.", "rev-vdW-DF2": 0.0, "r²SCAN+rVV10": 0.0, "optB88-vdW": 0.0, "RPBE": 0.0}, {"member": "CoSi₂(111)", "note": "Any metal from the precursor by itself grows at this compound face's rates, though it would soon cover the face, so such growth may be false. The precursor's carbon has no sink in the model's main runs, so any that stays shuts the face, and limits the growth by assumption. A lack of deposition by the precursor alone, or a window's upper end, is therefore no sign that it's stable. In the other limit, if its carbon can also become graphite with no barrier, which may be too easy, the precursor alone still stops up to 650 °C in rev-vdW-DF2. Other residues, or fragments that don't reach bare C, can still shut the face, so that is no sign of stability either.", "rev-vdW-DF2": 0.0, "r²SCAN+rVV10": 0.0, "optB88-vdW": 0.0, "RPBE": 0.0}], "agreement": {"margin": 25.0, "all methods but RPBE": {"on_each_member's_sign": {"agree": 0, "disagree": 0, "too_close_to_tell": 3}, "on_each_pair's_order": {"agree": 0, "disagree": 0, "too_close_to_tell": 3}}, "all methods": {"on_each_member's_sign": {"agree": 0, "disagree": 0, "too_close_to_tell": 3}, "on_each_pair's_order": {"agree": 0, "disagree": 0, "too_close_to_tell": 3}}, "r²SCAN+rVV10 against rev-vdW-DF2": {"on_each_member's_sign": {"agree": 0, "disagree": 0, "too_close_to_tell": 3}, "on_each_pair's_order": {"agree": 0, "disagree": 0, "too_close_to_tell": 3}, "mean_difference": 0.0, "mean_absolute_difference_as_percent_of_the_mean_size": null, "mean_absolute_difference_in_changes_between_members_as_percent_of_their_mean_size": null}, "optB88-vdW against rev-vdW-DF2": {"on_each_member's_sign": {"agree": 0, "disagree": 0, "too_close_to_tell": 3}, "on_each_pair's_order": {"agree": 0, "disagree": 0, "too_close_to_tell": 3}, "mean_difference": 0.0, "mean_absolute_difference_as_percent_of_the_mean_size": null, "mean_absolute_difference_in_changes_between_members_as_percent_of_their_mean_size": null}, "RPBE against rev-vdW-DF2": {"on_each_member's_sign": {"agree": 0, "disagree": 0, "too_close_to_tell": 3}, "on_each_pair's_order": {"agree": 0, "disagree": 0, "too_close_to_tell": 3}, "mean_difference": 0.0, "mean_absolute_difference_as_percent_of_the_mean_size": null, "mean_absolute_difference_in_changes_between_members_as_percent_of_their_mean_size": null}}}]}